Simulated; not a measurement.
{"property": "segregation of a dopant, solute or vacancy to a planar fault", "host": "WSi2", "host_structure": "C11b", "fault": "stacking fault on (1 1 0), with a shift of 1/4[1 -1 1]", "guest": "Pt on a site of W", "series": ["Guests on sites of W at the stacking fault on (1 1 0), with a shift of 1/4[1 -1 1] in C11b WSi2"], "definition": "A segregation energy is that of the cell with the guest at a site, less that with it at the reference, 12.5 Å from the fault's middle. A negative one means that the fault binds the guest.", "method": "r²SCAN, with plane waves and PAW, in a fixed periodic cell of 132 sites, in which the faults lie 25 Å apart and the guest 9.0 Å from its images. The learned potential PET-MAD, which knows no charge, relaxed 15 starts, with the guest or its neighbours pushed off each site. r²SCAN relaxed every atom, from each ideal site and from a form off it, keeping each start's symmetry. The plane waves faded out smoothly about a cutoff of 570 eV, with Gaussian smearing of 0.2 eV, and energies are taken to zero width. It was relaxed on 3×3×1 k-points, and its energy is on 8×8×2. The DFT code's search for lower electronic states ran on each final structure, on the coarser mesh, and included magnetic ones. PBEsol and RPBE repeated the main sites as single points on r²SCAN's structures, at 330 and 330 eV. The structures were scaled by 0.999 for PBEsol and 1.011 for RPBE, which brings the pure host to that functional's own volume. There is no spin–orbit coupling, and no vibration or temperature. Neighbours are listed out to 3.15 Å, or to 1.22 times the nearest one's distance if that is more.", "known_errors": "These segregation energies haven't been checked against measurements. Wider or longer cells, or denser k-meshes, moved the energies of ten substitutional solutes in nonmagnetic elemental metals by 0.005 eV (5%) on average, and at most by 0.02. Larger cells weren't tried in compounds. A search with three times the starts and no symmetry changed one of 13 cases drawn at random, none of them an interstitial, by over 0.01 eV. That was Ni in TiN, by 0.06, which can leave its site in several directions. A metal's expansion is an estimate, corrected by the finer mesh's stress and a guessed stiffness, and can differ by 0.05 Å from its relaxed structure's.", "segregation_energy_on_the_site_nearest_the_fault's_middle_eV": {"r2SCAN": 0.334, "PBEsol": 0.329, "RPBE": 0.312}, "agreement": "The methods agree on the sign. They span 0.022, or 7% of their mean size.", "lowest_site_near_the_fault": {"height_ang": -3.37, "segregation_energy_eV": {"r2SCAN": -0.385, "PBEsol": -0.328, "RPBE": -0.332}}, "sites": [{"height_ang": -1.12, "segregation_energy_eV": {"r2SCAN": 0.334, "PBEsol": 0.329, "RPBE": 0.312}, "r2SCAN": {"without_the_guest": {"neighbours_ang": "4 Si at 2.591, 2 Si at 2.602, 2 Si at 2.608, 2 Si at 2.636", "bader_charge_e": 0.06}, "neighbours_ang": "2 Si at 2.449, 2 Si at 2.621, 2 Si at 2.657, 2 Si at 2.681, 2 Si at 2.862, 1 W at 3.002, 1 W at 3.007", "move_off_the_site_ang": 0.31, "bader_charge_e": -1.37, "segregation_on_the_coarser_mesh_eV": 0.267}}, {"height_ang": -3.37, "segregation_energy_eV": {"r2SCAN": -0.385, "PBEsol": -0.328, "RPBE": -0.332}, "r2SCAN": {"without_the_guest": {"neighbours_ang": "8 Si at 2.611, 2 Si at 2.616", "bader_charge_e": 0.1}, "neighbours_ang": "2 Si at 2.416, 2 Si at 2.625, 2 Si at 2.629, 2 Si at 2.671, 2 Si at 2.960, 2 W at 2.975", "move_off_the_site_ang": 0.41, "bader_charge_e": -1.43, "segregation_on_the_coarser_mesh_eV": -0.469}}, {"height_ang": -5.64, "segregation_energy_eV": {"r2SCAN": 0.016}, "r2SCAN": {"without_the_guest": {"neighbours_ang": "2 Si at 2.604, 4 Si at 2.609, 4 Si at 2.617", "bader_charge_e": 0.08}, "neighbours_ang": "2 Si at 2.521, 4 Si at 2.629, 2 Si at 2.676, 2 Si at 2.799, 2 W at 3.097", "move_off_the_site_ang": 0.21, "bader_charge_e": -1.23, "segregation_on_the_coarser_mesh_eV": -0.022}}, {"height_ang": -10.19, "segregation_energy_eV": {"r2SCAN": 0.022}, "r2SCAN": {"without_the_guest": {"neighbours_ang": "8 Si at 2.611, 2 Si at 2.613", "bader_charge_e": 0.08}, "neighbours_ang": "2 Si at 2.533, 3 Si at 2.631, 1 Si at 2.635, 2 Si at 2.670, 2 Si at 2.784, 2 W at 3.111", "move_off_the_site_ang": 0.18, "bader_charge_e": -1.22, "segregation_on_the_coarser_mesh_eV": 0.006}}, {"height_ang": 12.46, "role": "the reference", "stands_at_eV": 0.0, "r2SCAN": {"without_the_guest": {"neighbours_ang": "10 Si at 2.611", "bader_charge_e": 0.08}, "neighbours_ang": "2 Si at 2.535, 4 Si at 2.632, 2 Si at 2.669, 2 Si at 2.782, 2 W at 3.113", "move_off_the_site_ang": 0.18, "bader_charge_e": -1.21}}], "relaxation_volume_at_the_reference_from_the_cell's_pressure_r2SCAN_ang3": 3.0, "clean_fault_r2SCAN": {"energy_mJ_per_m2": 518, "expansion_along_the_normal_ang": -0.06, "volume_for_each_site_ang3": 13.38}, "perfect_crystal_r2SCAN": {"space_group": "I4/mmm (139)", "unstrained_cell_to_which_the_indices_refer": {"a_ang": 3.211, "b_ang": 3.211, "c_ang": 7.804, "alpha": 90.0, "beta": 90.0, "gamma": 90.0}, "bulk_modulus_at_fixed_shape_and_sites_GPa": 237}, "structures_r2SCAN": {"about": "The atoms are those nearest the guest, in Å from it, with z along the fault's normal.", "cell_ang": [[9.029, 0.0, 0.0], [4.46, 7.85, 0.0], [-2.257, 0.0, 24.918]], "at_a_height_of_-1.12_ang": ["Pt 0.000 0.000 0.000", "Si 1.149 0.658 -2.060", "Si -1.148 -0.664 -2.059", "Si -2.233 -1.327 0.356", "Si 2.235 1.323 0.356", "Si 0.007 2.642 0.273", "Si -0.005 -2.644 0.271", "Si -2.308 1.320 0.333", "Si 2.309 -1.325 0.331", "Si 0.011 1.255 2.570", "Si -0.010 -1.259 2.572", "W -1.150 1.967 -1.954", "W 1.152 -1.973 -1.954", "W -2.271 -0.037 2.605", "W 2.273 0.034 2.604", "Si -3.402 0.648 -1.947", "Si 3.404 -0.654 -1.947", "Si 1.115 3.272 -1.967", "Si -1.112 -3.277 -1.968", "W 0.001 -0.003 -4.228", "Si -2.243 2.584 2.559", "Si 2.245 -2.585 2.559", "Si -2.247 -2.603 2.564", "Si 2.249 2.601 2.564", "W 3.365 1.947 -1.944", "W -3.366 -1.953 -1.944", "W 2.232 3.924 0.291", "W -4.512 -0.001 0.338", "W -2.282 3.923 0.325", "W -0.025 3.880 2.544"], "at_the_reference": ["Pt 0.000 0.000 0.000", "Si -1.125 -0.657 -2.175", "Si 1.127 0.653 -2.175", "Si -0.042 2.624 0.187", "Si -2.261 1.332 0.188", "Si 2.262 -1.336 0.187", "Si 0.044 -2.627 0.188", "Si -2.301 -1.342 0.170", "Si 2.303 1.338 0.171", "Si 1.100 0.637 2.473", "Si -1.098 -0.642 2.474", "W -1.149 1.973 -2.114", "W 1.151 -1.978 -2.113", "W -1.154 1.983 2.480", "W 1.157 -1.988 2.480", "Si -3.389 0.651 -2.102", "Si 1.108 3.268 -2.101", "Si -1.106 -3.272 -2.102", "Si 3.391 -0.655 -2.101", "Si -3.387 0.652 2.460", "Si 1.106 3.267 2.460", "Si -1.104 -3.272 2.460", "Si 3.390 -0.657 2.460", "W 0.002 -0.002 -4.381", "W 3.363 1.954 -2.094", "W -3.361 -1.959 -2.094", "W 2.231 3.923 0.176", "W -4.513 -0.002 0.176", "W -2.283 3.923 0.180", "W -3.355 -1.956 2.441"]}, "run_times": ["r²SCAN relaxation of the perfect crystal, in the DFT code (3 atoms): 45 s on 8 vCPUs (AMD EPYC).", "a search of a boundary's structures on the learned potential PET-MAD (33 atoms): 40 s on 16 vCPUs (Intel Xeon).", "r²SCAN relaxation of a fault, with single points of it and of the perfect crystal, in the DFT code (33 atoms): 418 s on 16 vCPUs (AMD EPYC).", "a search of a guest's sites and forms on the learned potential PET-MAD (132 atoms): 60 s on 16 vCPUs (AMD EPYC).", "r²SCAN runs of the wide cell without a guest, in the DFT code, 2 runs (132 atoms): 252 to 841 s each on 16 vCPUs (AMD EPYC, Intel Xeon).", "r²SCAN relaxation and single point of a guest at one site, in the DFT code, 9 runs (132 atoms): 521 to 1,381 s each on 32 vCPUs (AMD EPYC, Intel Xeon).", "r²SCAN relaxation and single point of a guest at one site, in the DFT code (132 atoms): 2,135 s on 16 vCPUs (Intel Xeon).", "PBEsol search for the perfect crystal's volume, in the DFT code (3 atoms): 11 s on 8 vCPUs (AMD EPYC).", "PBEsol single points on r²SCAN's structures, in the DFT code, 3 runs (132 atoms): 688 to 719 s each on 16 vCPUs (Intel Xeon).", "RPBE search for the perfect crystal's volume, in the DFT code (3 atoms): 21 s on 8 vCPUs (AMD EPYC).", "RPBE single points on r²SCAN's structures, in the DFT code, 3 runs (132 atoms): 568 to 860 s each on 16 vCPUs (Intel Xeon, Intel Xeon 6975P-C)."]}